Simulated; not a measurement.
{"series": "The (110) films of Al3Sc (L12) with both faces ending in Al, with N on the upper face", "what_changes": "the thickness", "about": "These values are gathered from the members' own records, and the series may have further members that aren't given here. A pair of members is compared in the methods that have both. The methods disagree on it if two put it in opposite orders, each by more than any stated margin, and it's otherwise too close to tell if one is within that margin. Signs are counted likewise. A percentage is null where the mean size is within the margin. Agreement between methods doesn't show that they're right.", "quantities": [{"quantity": "the ballistic conductance per area along [001], in 1/(fΩ m²)", "methods_and_checks": ["Plane-wave DFT in VASP, for perfect, free-standing cuts through the crystal, relaxed in r²SCAN, and scaled to each other method's lattice. The cover has one atom in each repeat of the bare film, or 4.2 per nm². It's perfectly ordered, so it changes the bands but scatters nothing. Its atoms lie 4.1 Å apart, in rows that are 5.8 Å apart and run at 0° to [001] and 90° to [1-10]. Sizes are nominal. The ballistic conductance counts the open channels at 300 K, and isn't a resistivity. It hasn't been checked against measurements."], "members": [{"member": "0.72 nm, of Al8Sc2N", "r²SCAN": 0.439, "PBEsol": 0.492, "RPBE": 0.446}, {"member": "1.30 nm, of Al14Sc4N", "r²SCAN": 0.47, "PBEsol": 0.474, "RPBE": 0.458}], "agreement": {"margin": 0.02, "all methods": {"on_each_member's_sign": {"agree": 2, "disagree": 0}, "on_each_pair's_order": {"agree": 0, "disagree": 0, "too_close_to_tell": 1}}, "PBEsol against r²SCAN": {"on_each_member's_sign": {"agree": 2, "disagree": 0}, "on_each_pair's_order": {"agree": 0, "disagree": 0, "too_close_to_tell": 1}, "mean_difference": 0.0285, "mean_absolute_difference_as_percent_of_the_mean_size": 6.3, "mean_absolute_difference_in_changes_between_members_as_percent_of_their_mean_size": 158.1}, "RPBE against r²SCAN": {"on_each_member's_sign": {"agree": 2, "disagree": 0}, "on_each_pair's_order": {"agree": 0, "disagree": 0, "too_close_to_tell": 1}, "mean_difference": -0.0025, "mean_absolute_difference_as_percent_of_the_mean_size": 2.1, "mean_absolute_difference_in_changes_between_members_as_percent_of_their_mean_size": 61.3}}}, {"quantity": "the ballistic conductance per area along [1-10], in 1/(fΩ m²)", "methods_and_checks": ["Plane-wave DFT in VASP, for perfect, free-standing cuts through the crystal, relaxed in r²SCAN, and scaled to each other method's lattice. The cover has one atom in each repeat of the bare film, or 4.2 per nm². It's perfectly ordered, so it changes the bands but scatters nothing. Its atoms lie 4.1 Å apart, in rows that are 5.8 Å apart and run at 0° to [001] and 90° to [1-10]. Sizes are nominal. The ballistic conductance counts the open channels at 300 K, and isn't a resistivity. It hasn't been checked against measurements."], "members": [{"member": "0.72 nm, of Al8Sc2N", "r²SCAN": 0.421, "PBEsol": 0.406, "RPBE": 0.409}, {"member": "1.30 nm, of Al14Sc4N", "r²SCAN": 0.309, "PBEsol": 0.311, "RPBE": 0.302}], "agreement": {"margin": 0.02, "all methods": {"on_each_member's_sign": {"agree": 2, "disagree": 0}, "on_each_pair's_order": {"agree": 1, "disagree": 0}}, "PBEsol against r²SCAN": {"on_each_member's_sign": {"agree": 2, "disagree": 0}, "on_each_pair's_order": {"agree": 1, "disagree": 0}, "mean_difference": -0.0065, "mean_absolute_difference_as_percent_of_the_mean_size": 2.3, "mean_absolute_difference_in_changes_between_members_as_percent_of_their_mean_size": 15.2}, "RPBE against r²SCAN": {"on_each_member's_sign": {"agree": 2, "disagree": 0}, "on_each_pair's_order": {"agree": 1, "disagree": 0}, "mean_difference": -0.0095, "mean_absolute_difference_as_percent_of_the_mean_size": 2.6, "mean_absolute_difference_in_changes_between_members_as_percent_of_their_mean_size": 4.5}}}, {"quantity": "the adsorption energy over half a molecule, in eV", "methods_and_checks": ["Plane-wave DFT in VASP, for perfect, free-standing cuts through the crystal, relaxed in r²SCAN, and scaled to each other method's lattice. The cover has one atom in each repeat of the bare film, or 4.2 per nm². It's perfectly ordered, so it changes the bands but scatters nothing. Its atoms lie 4.1 Å apart, in rows that are 5.8 Å apart and run at 0° to [001] and 90° to [1-10]. Sizes are nominal. The ballistic conductance counts the open channels at 300 K, and isn't a resistivity. It hasn't been checked against measurements."], "members": [{"member": "0.72 nm, of Al8Sc2N", "r²SCAN": -1.54, "PBEsol": -1.32, "RPBE": -1.04}, {"member": "1.30 nm, of Al14Sc4N", "r²SCAN": -1.35, "PBEsol": -1.14, "RPBE": -0.85}], "agreement": {"margin": 0.03, "all methods": {"on_each_member's_sign": {"agree": 2, "disagree": 0}, "on_each_pair's_order": {"agree": 1, "disagree": 0}}, "PBEsol against r²SCAN": {"on_each_member's_sign": {"agree": 2, "disagree": 0}, "on_each_pair's_order": {"agree": 1, "disagree": 0}, "mean_difference": 0.215, "mean_absolute_difference_as_percent_of_the_mean_size": 14.9, "mean_absolute_difference_in_changes_between_members_as_percent_of_their_mean_size": 5.3}, "RPBE against r²SCAN": {"on_each_member's_sign": {"agree": 2, "disagree": 0}, "on_each_pair's_order": {"agree": 1, "disagree": 0}, "mean_difference": 0.5, "mean_absolute_difference_as_percent_of_the_mean_size": 34.6, "mean_absolute_difference_in_changes_between_members_as_percent_of_their_mean_size": 0.0}}}]}